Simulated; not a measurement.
{"series": "Ordered monolayers: R–OH → RO* + H*; bare β-Ga₂O₃(010), rebuilt into ridges; 4.37 molecules per nm²", "what_changes": "the tail", "about": "These values are gathered from the members' own records, and the series may have further members that aren't given here. A pair of members is compared in the methods that have both. The methods disagree on it if two put it in opposite orders, each by more than any stated margin, and it's otherwise too close to tell if one is within that margin. Signs are counted likewise. A percentage is null where the mean size is within the margin. Agreement between methods doesn't show that they're right.", "quantities": [{"quantity": "the energy of the equation, per molecule, in eV", "methods_and_checks": ["Plane-wave PAW DFT in VASP 6.6.1, at 0 K with no vibrations. rev-vdW-DF2 relaxed the structures, and r²SCAN+rVV10, optB88-vdW and BEEF-vdW are single points on those. These calculations missed our marks against measured monolayers, as their changes of work function are off by 69 to 87%, mostly too negative, and their energies are unchecked. A second, harder search of 55 random layers found a packing over 0.1 eV lower for 3 of them, by up to 0.3 eV (16%). It moved their changes of work function, which depend strongly on the packing, by about 0.14 eV (12%) on average, and by up to 1.6 eV."], "members": [{"member": "R = butyl", "note": "One of the face's O has moved by 3.3 Å under the layer, and the values include that change of the face.", "rev-vdW-DF2": -1.78, "r²SCAN+rVV10": -2.0, "optB88-vdW": -1.98, "BEEF-vdW": -1.48}, {"member": "R = phenyl", "note": "One of the face's O has moved by 3.2 Å under the layer, and the values include that change of the face.", "rev-vdW-DF2": -1.79, "r²SCAN+rVV10": -2.06, "optB88-vdW": -2.01, "BEEF-vdW": -1.48}, {"member": "R = octyl", "note": "One of the face's O has moved by 3.3 Å under the layer, and the values include that change of the face.", "rev-vdW-DF2": -2.02, "r²SCAN+rVV10": -2.24, "optB88-vdW": -2.37, "BEEF-vdW": -1.6}, {"member": "R = dodecyl", "note": "One of the face's O has moved by 3.2 Å under the layer, and the values include that change of the face.", "rev-vdW-DF2": -2.36, "r²SCAN+rVV10": -2.57, "optB88-vdW": -2.83, "BEEF-vdW": -1.96}, {"member": "R = octadecyl", "note": "One of the face's O has moved by 3.3 Å under the layer, and the values include that change of the face.", "rev-vdW-DF2": -2.87, "r²SCAN+rVV10": -3.12, "optB88-vdW": -3.57, "BEEF-vdW": -2.28}], "agreement": {"margin": 0.1, "all methods": {"on_each_member's_sign": {"agree": 5, "disagree": 0}, "on_each_pair's_order": {"agree": 9, "disagree": 0, "too_close_to_tell": 1}}, "r²SCAN+rVV10 against rev-vdW-DF2": {"on_each_member's_sign": {"agree": 5, "disagree": 0}, "on_each_pair's_order": {"agree": 9, "disagree": 0, "too_close_to_tell": 1}, "mean_difference": -0.234, "mean_absolute_difference_as_percent_of_the_mean_size": 10.8, "mean_absolute_difference_in_changes_between_members_as_percent_of_their_mean_size": 5.5}, "optB88-vdW against rev-vdW-DF2": {"on_each_member's_sign": {"agree": 5, "disagree": 0}, "on_each_pair's_order": {"agree": 9, "disagree": 0, "too_close_to_tell": 1}, "mean_difference": -0.388, "mean_absolute_difference_as_percent_of_the_mean_size": 17.9, "mean_absolute_difference_in_changes_between_members_as_percent_of_their_mean_size": 45.5}, "BEEF-vdW against rev-vdW-DF2": {"on_each_member's_sign": {"agree": 5, "disagree": 0}, "on_each_pair's_order": {"agree": 9, "disagree": 0, "too_close_to_tell": 1}, "mean_difference": 0.404, "mean_absolute_difference_as_percent_of_the_mean_size": 18.7, "mean_absolute_difference_in_changes_between_members_as_percent_of_their_mean_size": 25.1}}}, {"quantity": "the change of work function, in eV", "methods_and_checks": ["Plane-wave PAW DFT in VASP 6.6.1, at 0 K with no vibrations. rev-vdW-DF2 relaxed the structures, and r²SCAN+rVV10, optB88-vdW and BEEF-vdW are single points on those. These calculations missed our marks against measured monolayers, as their changes of work function are off by 69 to 87%, mostly too negative, and their energies are unchecked. A second, harder search of 55 random layers found a packing over 0.1 eV lower for 3 of them, by up to 0.3 eV (16%). It moved their changes of work function, which depend strongly on the packing, by about 0.14 eV (12%) on average, and by up to 1.6 eV."], "members": [{"member": "R = butyl", "note": "One of the face's O has moved by 3.3 Å under the layer, and the values include that change of the face."}, {"member": "R = phenyl", "note": "One of the face's O has moved by 3.2 Å under the layer, and the values include that change of the face."}, {"member": "R = octyl", "note": "One of the face's O has moved by 3.3 Å under the layer, and the values include that change of the face."}, {"member": "R = dodecyl", "note": "One of the face's O has moved by 3.2 Å under the layer, and the values include that change of the face."}, {"member": "R = octadecyl", "note": "One of the face's O has moved by 3.3 Å under the layer, and the values include that change of the face."}]}]}